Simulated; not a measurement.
{"series": "Thermal ALD from TiCpCl3 and AlH(CH3)2", "what_changes": "the film or its face", "about": "These values are gathered from the members' own records, and the series may have further members that aren't given here. A pair of members is compared in the methods that have both. The methods disagree on it if two put it in opposite orders, each by more than any stated margin, and it's otherwise too close to tell if one is within that margin. Signs are counted likewise. A percentage is null where the mean size is within the margin. Agreement between methods doesn't show that they're right.", "quantities": [{"quantity": "the lowest temperature at which one dose of the precursor by itself leaves a C atom a nm² in broken ligands, in K", "methods_and_checks": ["Our own mean-field simulations of thermal ALD on one face of the film, every 25 °C from 50 to 650 °C, with rate constants from plane-wave DFT: rev-vdW-DF2's structures and vibrations, and each functional's single points. Doses are 10 Pa of the precursor for 2 s and 100 Pa of each co-reactant for 10 s. optB88-vdW is close kin to rev-vdW-DF2, and RPBE has no dispersion, which can give a molecule a false barrier to landing. The model has only the film's own surface and buries free carbon only where a quantity says so, so it can miss the decomposition that ends a real window. It assumes that by-products never return, so that an uphill cycle can run, that a dose of Si or B limits itself, and that just one layer of a compound film can react in a cycle, and mixes freely. It also assumes that H and a co-reactant's own species don't crowd the precursor's, though in DFT's layers they do. Many windows rest on that, so a note gives rev-vdW-DF2's value with shared crowding where it differs. Each cycle has its own list of steps, whose choice can change a carbon-bearing precursor's growth hundreds of times, and decide whether there is any. A full layer can jam, since a step's products need their whole size in it, which can give a false lack of growth. Growth can be very sensitive to those sizes: making one residue 7% smaller cut one cycle's a hundredfold, and giving fragments that differ only in H their own sizes, in place of one, moved some onsets by over 200 K, in several functionals alike. Growth counts as the film's where it's near its composition, the precursor doesn't go on depositing with its residues, and no one foreign solid stays favoured, with over one atom a nm² of its foreign elements on the face, through all the doses (in unlimited growth, the precursor's) of the last cycle, or of most of the last ones where they swing. One usually is after some dose, so a real film may be impure. Growth doesn't count as self-limited where a longer dose of the precursor, or of a co-reactant with Al or Zn, was found to raise the deposit steeply, to several layers. All four functionals put every checked deposition from a halide, a carbonyl or RuO4 too far uphill, by about half of its enthalpy's mean size, so a lack of growth, or etching, may be false even where they agree. This model missed our pass mark against published processes (70% of each outcome right, and temperatures within 50 K, better than guessing their median and 75% in order). So did an earlier version, whose cases guided its changes. It ran at its own doses, on flat faces, and is fitted to no case, but wasn't built blind to any. Growth counted, self-limited or not, at any temperature that the paper tried, unless one foreign solid stayed favoured. The figures are rev-vdW-DF2's. Its new cases are too few for a pass. Of 6 processes that grew the metal, it grew it in 3, but all of those are just old cases with one more dose. In 6 that grew an oxide or a nitride, it grew no metal, but nothing else either. For 7 precursors, its temperatures of decomposition were a mean 219 K from the published ones (42% of the absolute temperature; +162 K with its sign), or 120 K (23%; +40 K) if their carbon can become graphite, against 85 K for guessing their median. Many of the published ones are only upper bounds, and one is disputed. On the old cases, which are no test of the changes, it grew the metal in 19 of the 24 that did (RPBE in 4, and rev-vdW-DF2 in 2 if every adsorbate crowds every other), and wrongly in 3 of the 11 that didn't. It was off by 78 K (16%; +58 K) in 18 lowest reported temperatures of growth, against 47 K for guessing, and by 267 K (50%; +255 K) in 8 of decomposition, or 126 K (24%; +37 K) with graphite, against 86 K. Temperatures outside 50 to 650 °C count as those ends, and without graphite 9 of the 15 precursors didn't decompose below 650 °C. Most of the processes that grew the metal burn the ligands of Ru, Rh or Ir, and none confirms the model's growth from a chloride, or of a silicide or an aluminide. The model also missed our pass mark on published processes for Co, Cu, Ni, Pt, W and four nitrides, with no silicide or aluminide among them. They were listed beforehand, but the model was then changed after runs on closely related cycles, and a few weren't calculated. In rev-vdW-DF2 it grew the metal in 13 of 15 that did (7 if every adsorbate crowds every other, and 4 in RPBE), though two of those were only a Cu precursor's own decomposition. The count stayed at 13 until more of nitrogen's steps were added, which made it 14, but that came after these results had been seen, so the gain is no test. It grew the metal in just 2 of 12 more that had been set aside as poorer tests. It grew a conducting nitride in 2 of 10 that did, and only from 450 °C. Of 28 that gave an oxide, another nitride or nothing, it wrongly grew the conductor in 11 (4 with that crowding), and nothing in 14. With O₂ or O₃ as the only co-reactant, all 12 processes of Co, Cu, Ni and W really gave oxides, but it gave the metal in 7. It was off by a mean 122 K (23% of the absolute temperature; +89 K with its sign) in 11 lowest reported temperatures of growth, most of all on the nitrides, against 79 K for guessing their median. In 11 temperatures of decomposition, many only bounds and none on Cu or Ni, it was off by 264 K (51%; +264 K), or 135 K (26%; +84 K) with graphite, against 66 K. Those figures count as 650 °C the 2 that didn't grow below that, and the 7 that didn't decompose (1 with graphite)."], "members": [{"member": "Al₃Ti(110)", "note": "None up to 923 K in RPBE. With shared crowding, 548 K. The precursor's carbon has no sink in the model's main runs, so any that stays shuts the face, and limits the growth by assumption. A lack of deposition by the precursor alone, or a window's upper end, is therefore no sign that it's stable. In the other limit, if its carbon can also become graphite with no barrier, which may be too easy, the precursor alone first goes on depositing at 350 °C in rev-vdW-DF2. Only bare C atoms and chains become graphite, so any other fragments can jam the face, and delay that by over 100 K.", "rev-vdW-DF2": 498.0, "r²SCAN+rVV10": 573.0, "optB88-vdW": 548.0}, {"member": "γ-TiAl(110)", "note": "None up to 923 K in RPBE. With shared crowding, 698 K. The precursor's carbon has no sink in the model's main runs, so any that stays shuts the face, and limits the growth by assumption. A lack of deposition by the precursor alone, or a window's upper end, is therefore no sign that it's stable. In the other limit, if its carbon can also become graphite with no barrier, which may be too easy, the precursor alone first goes on depositing at 425 °C in rev-vdW-DF2. Only bare C atoms and chains become graphite, so any other fragments can jam the face, and delay that by over 100 K.", "rev-vdW-DF2": 548.0, "r²SCAN+rVV10": 573.0, "optB88-vdW": 573.0}], "agreement": {"margin": 25.0, "all methods": {"on_each_member's_sign": {"agree": 2, "disagree": 0}, "on_each_pair's_order": {"agree": 0, "disagree": 0, "too_close_to_tell": 1}}, "r²SCAN+rVV10 against rev-vdW-DF2": {"on_each_member's_sign": {"agree": 2, "disagree": 0}, "on_each_pair's_order": {"agree": 0, "disagree": 0, "too_close_to_tell": 1}, "mean_difference": 50.0, "mean_absolute_difference_as_percent_of_the_mean_size": 9.6, "mean_absolute_difference_in_changes_between_members_as_percent_of_their_mean_size": 100.0}, "optB88-vdW against rev-vdW-DF2": {"on_each_member's_sign": {"agree": 2, "disagree": 0}, "on_each_pair's_order": {"agree": 0, "disagree": 0, "too_close_to_tell": 1}, "mean_difference": 37.5, "mean_absolute_difference_as_percent_of_the_mean_size": 7.2, "mean_absolute_difference_in_changes_between_members_as_percent_of_their_mean_size": 50.0}}}, {"quantity": "the lowest temperature at which the precursor by itself goes on depositing if its carbon can also become graphite with no barrier, in K", "methods_and_checks": ["Our own mean-field simulations of thermal ALD on one face of the film, every 25 °C from 50 to 650 °C, with rate constants from plane-wave DFT: rev-vdW-DF2's structures and vibrations, and each functional's single points. Doses are 10 Pa of the precursor for 2 s and 100 Pa of each co-reactant for 10 s. optB88-vdW is close kin to rev-vdW-DF2, and RPBE has no dispersion, which can give a molecule a false barrier to landing. The model has only the film's own surface and buries free carbon only where a quantity says so, so it can miss the decomposition that ends a real window. It assumes that by-products never return, so that an uphill cycle can run, that a dose of Si or B limits itself, and that just one layer of a compound film can react in a cycle, and mixes freely. It also assumes that H and a co-reactant's own species don't crowd the precursor's, though in DFT's layers they do. Many windows rest on that, so a note gives rev-vdW-DF2's value with shared crowding where it differs. Each cycle has its own list of steps, whose choice can change a carbon-bearing precursor's growth hundreds of times, and decide whether there is any. A full layer can jam, since a step's products need their whole size in it, which can give a false lack of growth. Growth can be very sensitive to those sizes: making one residue 7% smaller cut one cycle's a hundredfold, and giving fragments that differ only in H their own sizes, in place of one, moved some onsets by over 200 K, in several functionals alike. Growth counts as the film's where it's near its composition, the precursor doesn't go on depositing with its residues, and no one foreign solid stays favoured, with over one atom a nm² of its foreign elements on the face, through all the doses (in unlimited growth, the precursor's) of the last cycle, or of most of the last ones where they swing. One usually is after some dose, so a real film may be impure. Growth doesn't count as self-limited where a longer dose of the precursor, or of a co-reactant with Al or Zn, was found to raise the deposit steeply, to several layers. All four functionals put every checked deposition from a halide, a carbonyl or RuO4 too far uphill, by about half of its enthalpy's mean size, so a lack of growth, or etching, may be false even where they agree. This model missed our pass mark against published processes (70% of each outcome right, and temperatures within 50 K, better than guessing their median and 75% in order). So did an earlier version, whose cases guided its changes. It ran at its own doses, on flat faces, and is fitted to no case, but wasn't built blind to any. Growth counted, self-limited or not, at any temperature that the paper tried, unless one foreign solid stayed favoured. The figures are rev-vdW-DF2's. Its new cases are too few for a pass. Of 6 processes that grew the metal, it grew it in 3, but all of those are just old cases with one more dose. In 6 that grew an oxide or a nitride, it grew no metal, but nothing else either. For 7 precursors, its temperatures of decomposition were a mean 219 K from the published ones (42% of the absolute temperature; +162 K with its sign), or 120 K (23%; +40 K) if their carbon can become graphite, against 85 K for guessing their median. Many of the published ones are only upper bounds, and one is disputed. On the old cases, which are no test of the changes, it grew the metal in 19 of the 24 that did (RPBE in 4, and rev-vdW-DF2 in 2 if every adsorbate crowds every other), and wrongly in 3 of the 11 that didn't. It was off by 78 K (16%; +58 K) in 18 lowest reported temperatures of growth, against 47 K for guessing, and by 267 K (50%; +255 K) in 8 of decomposition, or 126 K (24%; +37 K) with graphite, against 86 K. Temperatures outside 50 to 650 °C count as those ends, and without graphite 9 of the 15 precursors didn't decompose below 650 °C. Most of the processes that grew the metal burn the ligands of Ru, Rh or Ir, and none confirms the model's growth from a chloride, or of a silicide or an aluminide. The model also missed our pass mark on published processes for Co, Cu, Ni, Pt, W and four nitrides, with no silicide or aluminide among them. They were listed beforehand, but the model was then changed after runs on closely related cycles, and a few weren't calculated. In rev-vdW-DF2 it grew the metal in 13 of 15 that did (7 if every adsorbate crowds every other, and 4 in RPBE), though two of those were only a Cu precursor's own decomposition. The count stayed at 13 until more of nitrogen's steps were added, which made it 14, but that came after these results had been seen, so the gain is no test. It grew the metal in just 2 of 12 more that had been set aside as poorer tests. It grew a conducting nitride in 2 of 10 that did, and only from 450 °C. Of 28 that gave an oxide, another nitride or nothing, it wrongly grew the conductor in 11 (4 with that crowding), and nothing in 14. With O₂ or O₃ as the only co-reactant, all 12 processes of Co, Cu, Ni and W really gave oxides, but it gave the metal in 7. It was off by a mean 122 K (23% of the absolute temperature; +89 K with its sign) in 11 lowest reported temperatures of growth, most of all on the nitrides, against 79 K for guessing their median. In 11 temperatures of decomposition, many only bounds and none on Cu or Ni, it was off by 264 K (51%; +264 K), or 135 K (26%; +84 K) with graphite, against 66 K. Those figures count as 650 °C the 2 that didn't grow below that, and the 7 that didn't decompose (1 with graphite)."], "members": [{"member": "Al₃Ti(110)", "note": "No temperature can be given in RPBE. The precursor's carbon has no sink in the model's main runs, so any that stays shuts the face, and limits the growth by assumption. A lack of deposition by the precursor alone, or a window's upper end, is therefore no sign that it's stable. In the other limit, if its carbon can also become graphite with no barrier, which may be too easy, the precursor alone first goes on depositing at 350 °C in rev-vdW-DF2. Only bare C atoms and chains become graphite, so any other fragments can jam the face, and delay that by over 100 K.", "rev-vdW-DF2": 623.0, "r²SCAN+rVV10": 648.0, "optB88-vdW": 623.0}, {"member": "γ-TiAl(110)", "note": "No temperature can be given in RPBE. With shared crowding, 723 K. The precursor's carbon has no sink in the model's main runs, so any that stays shuts the face, and limits the growth by assumption. A lack of deposition by the precursor alone, or a window's upper end, is therefore no sign that it's stable. In the other limit, if its carbon can also become graphite with no barrier, which may be too easy, the precursor alone first goes on depositing at 425 °C in rev-vdW-DF2. Only bare C atoms and chains become graphite, so any other fragments can jam the face, and delay that by over 100 K.", "rev-vdW-DF2": 698.0, "r²SCAN+rVV10": 773.0, "optB88-vdW": 698.0}], "agreement": {"margin": 25.0, "all methods": {"on_each_member's_sign": {"agree": 2, "disagree": 0}, "on_each_pair's_order": {"agree": 1, "disagree": 0}}, "r²SCAN+rVV10 against rev-vdW-DF2": {"on_each_member's_sign": {"agree": 2, "disagree": 0}, "on_each_pair's_order": {"agree": 1, "disagree": 0}, "mean_difference": 50.0, "mean_absolute_difference_as_percent_of_the_mean_size": 7.6, "mean_absolute_difference_in_changes_between_members_as_percent_of_their_mean_size": 66.7}, "optB88-vdW against rev-vdW-DF2": {"on_each_member's_sign": {"agree": 2, "disagree": 0}, "on_each_pair's_order": {"agree": 1, "disagree": 0}, "mean_difference": 0.0, "mean_absolute_difference_as_percent_of_the_mean_size": 0.0, "mean_absolute_difference_in_changes_between_members_as_percent_of_their_mean_size": 0.0}}}, {"quantity": "the width of the film's window of self-limited growth up to 400 °C, in K (25 for each temperature in it)", "methods_and_checks": ["Our own mean-field simulations of thermal ALD on one face of the film, every 25 °C from 50 to 650 °C, with rate constants from plane-wave DFT: rev-vdW-DF2's structures and vibrations, and each functional's single points. Doses are 10 Pa of the precursor for 2 s and 100 Pa of each co-reactant for 10 s. optB88-vdW is close kin to rev-vdW-DF2, and RPBE has no dispersion, which can give a molecule a false barrier to landing. The model has only the film's own surface and buries free carbon only where a quantity says so, so it can miss the decomposition that ends a real window. It assumes that by-products never return, so that an uphill cycle can run, that a dose of Si or B limits itself, and that just one layer of a compound film can react in a cycle, and mixes freely. It also assumes that H and a co-reactant's own species don't crowd the precursor's, though in DFT's layers they do. Many windows rest on that, so a note gives rev-vdW-DF2's value with shared crowding where it differs. Each cycle has its own list of steps, whose choice can change a carbon-bearing precursor's growth hundreds of times, and decide whether there is any. A full layer can jam, since a step's products need their whole size in it, which can give a false lack of growth. Growth can be very sensitive to those sizes: making one residue 7% smaller cut one cycle's a hundredfold, and giving fragments that differ only in H their own sizes, in place of one, moved some onsets by over 200 K, in several functionals alike. Growth counts as the film's where it's near its composition, the precursor doesn't go on depositing with its residues, and no one foreign solid stays favoured, with over one atom a nm² of its foreign elements on the face, through all the doses (in unlimited growth, the precursor's) of the last cycle, or of most of the last ones where they swing. One usually is after some dose, so a real film may be impure. Growth doesn't count as self-limited where a longer dose of the precursor, or of a co-reactant with Al or Zn, was found to raise the deposit steeply, to several layers. All four functionals put every checked deposition from a halide, a carbonyl or RuO4 too far uphill, by about half of its enthalpy's mean size, so a lack of growth, or etching, may be false even where they agree. This model missed our pass mark against published processes (70% of each outcome right, and temperatures within 50 K, better than guessing their median and 75% in order). So did an earlier version, whose cases guided its changes. It ran at its own doses, on flat faces, and is fitted to no case, but wasn't built blind to any. Growth counted, self-limited or not, at any temperature that the paper tried, unless one foreign solid stayed favoured. The figures are rev-vdW-DF2's. Its new cases are too few for a pass. Of 6 processes that grew the metal, it grew it in 3, but all of those are just old cases with one more dose. In 6 that grew an oxide or a nitride, it grew no metal, but nothing else either. For 7 precursors, its temperatures of decomposition were a mean 219 K from the published ones (42% of the absolute temperature; +162 K with its sign), or 120 K (23%; +40 K) if their carbon can become graphite, against 85 K for guessing their median. Many of the published ones are only upper bounds, and one is disputed. On the old cases, which are no test of the changes, it grew the metal in 19 of the 24 that did (RPBE in 4, and rev-vdW-DF2 in 2 if every adsorbate crowds every other), and wrongly in 3 of the 11 that didn't. It was off by 78 K (16%; +58 K) in 18 lowest reported temperatures of growth, against 47 K for guessing, and by 267 K (50%; +255 K) in 8 of decomposition, or 126 K (24%; +37 K) with graphite, against 86 K. Temperatures outside 50 to 650 °C count as those ends, and without graphite 9 of the 15 precursors didn't decompose below 650 °C. Most of the processes that grew the metal burn the ligands of Ru, Rh or Ir, and none confirms the model's growth from a chloride, or of a silicide or an aluminide. The model also missed our pass mark on published processes for Co, Cu, Ni, Pt, W and four nitrides, with no silicide or aluminide among them. They were listed beforehand, but the model was then changed after runs on closely related cycles, and a few weren't calculated. In rev-vdW-DF2 it grew the metal in 13 of 15 that did (7 if every adsorbate crowds every other, and 4 in RPBE), though two of those were only a Cu precursor's own decomposition. The count stayed at 13 until more of nitrogen's steps were added, which made it 14, but that came after these results had been seen, so the gain is no test. It grew the metal in just 2 of 12 more that had been set aside as poorer tests. It grew a conducting nitride in 2 of 10 that did, and only from 450 °C. Of 28 that gave an oxide, another nitride or nothing, it wrongly grew the conductor in 11 (4 with that crowding), and nothing in 14. With O₂ or O₃ as the only co-reactant, all 12 processes of Co, Cu, Ni and W really gave oxides, but it gave the metal in 7. It was off by a mean 122 K (23% of the absolute temperature; +89 K with its sign) in 11 lowest reported temperatures of growth, most of all on the nitrides, against 79 K for guessing their median. In 11 temperatures of decomposition, many only bounds and none on Cu or Ni, it was off by 264 K (51%; +264 K), or 135 K (26%; +84 K) with graphite, against 66 K. Those figures count as 650 °C the 2 that didn't grow below that, and the 7 that didn't decompose (1 with graphite)."], "members": [{"member": "Al₃Ti(110)", "note": "The precursor's carbon has no sink in the model's main runs, so any that stays shuts the face, and limits the growth by assumption. A lack of deposition by the precursor alone, or a window's upper end, is therefore no sign that it's stable. In the other limit, if its carbon can also become graphite with no barrier, which may be too easy, the precursor alone first goes on depositing at 350 °C in rev-vdW-DF2. Only bare C atoms and chains become graphite, so any other fragments can jam the face, and delay that by over 100 K.", "rev-vdW-DF2": 0.0, "r²SCAN+rVV10": 0.0, "optB88-vdW": 0.0, "RPBE": 0.0}, {"member": "γ-TiAl(110)", "note": "The precursor's carbon has no sink in the model's main runs, so any that stays shuts the face, and limits the growth by assumption. A lack of deposition by the precursor alone, or a window's upper end, is therefore no sign that it's stable. In the other limit, if its carbon can also become graphite with no barrier, which may be too easy, the precursor alone first goes on depositing at 425 °C in rev-vdW-DF2. Only bare C atoms and chains become graphite, so any other fragments can jam the face, and delay that by over 100 K.", "rev-vdW-DF2": 0.0, "r²SCAN+rVV10": 0.0, "optB88-vdW": 0.0, "RPBE": 0.0}], "agreement": {"margin": 25.0, "all methods but RPBE": {"on_each_member's_sign": {"agree": 0, "disagree": 0, "too_close_to_tell": 2}, "on_each_pair's_order": {"agree": 0, "disagree": 0, "too_close_to_tell": 1}}, "all methods": {"on_each_member's_sign": {"agree": 0, "disagree": 0, "too_close_to_tell": 2}, "on_each_pair's_order": {"agree": 0, "disagree": 0, "too_close_to_tell": 1}}, "r²SCAN+rVV10 against rev-vdW-DF2": {"on_each_member's_sign": {"agree": 0, "disagree": 0, "too_close_to_tell": 2}, "on_each_pair's_order": {"agree": 0, "disagree": 0, "too_close_to_tell": 1}, "mean_difference": 0.0, "mean_absolute_difference_as_percent_of_the_mean_size": null, "mean_absolute_difference_in_changes_between_members_as_percent_of_their_mean_size": null}, "optB88-vdW against rev-vdW-DF2": {"on_each_member's_sign": {"agree": 0, "disagree": 0, "too_close_to_tell": 2}, "on_each_pair's_order": {"agree": 0, "disagree": 0, "too_close_to_tell": 1}, "mean_difference": 0.0, "mean_absolute_difference_as_percent_of_the_mean_size": null, "mean_absolute_difference_in_changes_between_members_as_percent_of_their_mean_size": null}, "RPBE against rev-vdW-DF2": {"on_each_member's_sign": {"agree": 0, "disagree": 0, "too_close_to_tell": 2}, "on_each_pair's_order": {"agree": 0, "disagree": 0, "too_close_to_tell": 1}, "mean_difference": 0.0, "mean_absolute_difference_as_percent_of_the_mean_size": null, "mean_absolute_difference_in_changes_between_members_as_percent_of_their_mean_size": null}}}]}